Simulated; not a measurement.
{"reaction": "Ir(Me-amd)(CO)2 + Zn(C2H5)2 → Ir(C2H5)(CO)2 + Zn(Me-amd)(C2H5)", "what": "Exchange of ligands in the gas: Me-amd on Ir changes places with C2H5 on the Zn of Zn(C2H5)2.", "abbreviations": {"Me-amd": "N,N'-dimethylacetamidinate, C4H9N2"}, "about": "One reaction of two uncharged molecules in the gas. The first is a precursor for atomic layer or chemical vapour deposition, a fragment of one or the product of its earlier exchanges, and the other a co-reactant, etchant, by-product or radical that it may meet. Such reactions run where doses overlap, and are only analogues of those on a surface. The reaction was listed by rule, so the same pair may react faster in another way, and its molecules may never have been made. Each is taken as a monomer, though some, such as BH3 and many of Al's, dimerise. Formulas show which atoms are joined, and no multiple bonds.", "method": {"program": "PySCF 2.15.1, in Gaussian basis sets with density fitting. Elements beyond Kr have scalar-relativistic core potentials, and lighter ones no relativity.", "search": "The learned potential OrbMol-v2 searched each molecule's shapes, conformers and spins. It sought the path from random guesses with the bonds half made, and by drawing the free molecules together, and followed each saddle down on both sides. Isomers of one complex are taken to interconvert freely.", "structures": "The lowest few forms of each molecule and the lowest path's saddles were relaxed in ωB97X-D3(BJ), in def2-TZVP with def2-SVP on C and H. So were that path's intermediates, and the reactants' complex and the deepest one where the potential binds them by over 34 kJ/mol, in one whole spin. That functional also gave the harmonic vibrations (by finite differences), the dipoles, the Mayer bond orders and the Hirshfeld charges, whose free atoms are spherical, spin-restricted Hartree–Fock ones.", "energies": "Single points on those structures in def2-TZVPD, with no counterpoise correction. ωB97M-V is the main method, and each molecule has the spin that is lowest in it. Open shells are unrestricted, and so is a singlet saddle, pair's complex or molecule with a partly filled d shell, where ωB97X-D3(BJ) finds that lower. Those states were tested for stability only in that functional, from which the others start. The d⁰ molecules of Cr, Ru and Os were tested too, unless a doubt says otherwise, but are taken as open shells only where all four functionals prefer that by 8 kJ/mol or more, since exact exchange favours it. Other singlet molecules are restricted and untested. r²SCAN has no exact exchange, and usually puts barriers too low. Spin–orbit coupling is left out, but for the levels of free O, OH and halogen atoms, which are from separate first-order PBE0 runs in our DFT code.", "thermal_terms": "Ideal gases at 1 bar, of rigid rotors with unscaled harmonic vibrations, each in one conformer. The entropy of modes under about 100 cm⁻¹ is damped by Grimme's formula. All the methods share these terms."}, "known_errors": ["Against measurements on small molecules, ωB97M-V missed three of our five marks. Its reaction enthalpies are off by 7 kJ/mol on average (8%) in 27 cases with no transition metal, which passed, and by 20 (24%) in 14 with one, which missed. Its 16 rates of abstraction are off threefold on average, which passed. Its 12 other rates are off twentyfold, and their changes between like cases by 106%, which missed. The worst are its only two of transition metals: Ti(NMe2)4 with NH3 is ten million times too slow, for no known reason, and Fe(CO)4 with H2, which changes spin, 20,000 times too fast. Its 20 activation energies are off by 7 kJ/mol (42%), which missed. In that order CCSD(T), which lacks that Ti case, is off by 6%, 16%, elevenfold, eightfold and 21%. Four more cases have no calculated rate. Nearly all the rates are of silanes and germanes, and none is of Mo, W, Ru, Rh or Ir, nor of an exchange between centres, a silylation, an addition to an oxo or a transfer of O.", "In 47 random cases with a rate, most of them small, a separate search from other random starts gave one over ten times higher in 1 (2%), by 300,000 times, and over ten times lower in 2.", "DFT refines only the potential's lowest saddle for a stage, unless that fails. "], "molecules": {"Ir(Me-amd)(CO)2": {"spin": "singlet", "reacting_bonds": ["Ir–N 2.08 Å, order 0.51; summed over that group's 2 donor atoms, 1.02"], "charges_e": ["Ir +0.06"], "dipole_D": 4.9, "symmetry_number": 1}, "Zn(C2H5)2": {"spin": "singlet", "reacting_bonds": ["Zn–C 1.96 Å, order 0.97"], "charges_e": ["Zn +0.48"], "dipole_D": 0.13, "symmetry_number": 2}, "Ir(C2H5)(CO)2": {"spin": "singlet", "reacting_bonds": ["Ir–C 2.08 Å, order 0.79"], "charges_e": ["Ir -0.02"], "dipole_D": 3.21, "symmetry_number": 1}, "Zn(Me-amd)(C2H5)": {"spin": "singlet", "reacting_bonds": ["Zn–N 2.03 Å, order 0.52; summed over that group's 2 donor atoms, 1.00"], "charges_e": ["Zn +0.49"], "dipole_D": 2.9, "symmetry_number": 1}}, "reaction_enthalpy_at_298_K_kJ_mol": {"ωB97M-V": 50.8, "PW6B95-D3(BJ)": 49.9, "PBE0-D3(BJ)": 53.8, "r²SCAN-D4": 52.6, "range": "3.9 kJ/mol, 8% of their mean size", "signs": "agree"}, "of_which_zero_point_kJ_mol": -3.5, "reaction_entropy_at_298_K_J_mol_K": -6.8, "ωB97M-V_reaction_free_energy_at_1_bar_kJ_mol": {"100 °C": 52.8, "200 °C": 52.6, "300 °C": 52.2, "400 °C": 51.6}, "paths": [{"whole_spin": "singlet", "tries": 336, "path": "The lowest found, which DFT didn't confirm whole, so it has no rate. A lower one may exist.", "stages": [{"saddle_between": "the reactants' complex and an intermediate that of the reacting bonds has only the old Ir–N and the new Ir–C, by descents in DFT", "imaginary_mode_cm-1": "132i", "enthalpy_over_the_free_reactants_at_298_K_kJ_mol": {"ωB97M-V": 4.7, "PW6B95-D3(BJ)": 6.8, "PBE0-D3(BJ)": 1.4, "r²SCAN-D4": -5.0, "range": "11.8 kJ/mol, of values near zero", "signs": "differ"}, "of_which_zero_point_kJ_mol": 1.7, "entropy_at_298_K_J_mol_K": -199.7, "parting": ["Ir–N 2.07 Å, order 0.50; summed over that group's 2 donor atoms, 0.87", "Zn–C 2.07 Å, order 0.79"], "forming": ["Ir–C 2.63 Å, order 0.13", "Zn–N 3.17 Å, order 0.03"], "other_bonds_between_the_two": ["Ir–Zn 2.49 Å, order 0.31"], "charge_on_the_first_reactants_atoms_e": 0.01, "structure_Å": "Ir 0.00 0.00 0.00; C -1.63 -2.47 1.71; H -2.54 -1.88 1.93; H -1.44 -3.12 2.58; H -1.86 -3.11 0.85; N -0.53 -1.60 1.40; C 0.57 -1.42 2.10; C 1.01 -2.18 3.32; H 1.07 -1.51 4.19; H 2.02 -2.60 3.15; H 0.33 -3.00 3.56; N 1.28 -0.42 1.57; C 2.61 -0.03 1.97; H 2.80 1.00 1.64; H 2.74 -0.06 3.06; H 3.39 -0.67 1.51; C -1.34 0.18 -1.30; O -2.17 0.28 -2.08; C 1.31 0.28 -1.26; O 2.17 0.42 -2.02; Zn -0.02 2.36 0.79; C -1.56 1.30 1.67; H -2.15 0.43 1.34; H -2.24 2.15 1.46; C -1.28 1.21 3.17; H -0.56 0.40 3.39; H -0.84 2.14 3.56; H -2.19 1.01 3.76; C 1.08 3.98 0.65; H 1.43 4.27 1.66; H 0.45 4.82 0.31; C 2.28 3.80 -0.29; H 2.94 2.98 0.03; H 2.90 4.71 -0.36; H 1.96 3.55 -1.32"}], "lowest_complexes_found": [{"what": "the products' complex", "enthalpy_over_the_free_reactants_at_298_K_kJ_mol": {"ωB97M-V": -122.2, "PW6B95-D3(BJ)": -115.9, "PBE0-D3(BJ)": -121.8, "r²SCAN-D4": -129.8, "range": "13.9 kJ/mol, 11% of their mean size", "signs": "agree"}, "entropy_at_298_K_J_mol_K": -208.3, "parting": ["Ir–N 2.09 Å, order 0.46", "Zn–C 2.92 Å, order 0.10"], "forming": ["Ir–C 2.13 Å, order 0.79", "Zn–N 1.97 Å, order 0.66; summed over that group's 2 donor atoms, 0.69"], "other_bonds_between_the_two": ["Ir–Zn 2.51 Å, order 0.44"], "charge_on_the_first_reactants_atoms_e": 0.0}, {"what": "the reactants' complex", "enthalpy_over_the_free_reactants_at_298_K_kJ_mol": {"ωB97M-V": -45.5, "PW6B95-D3(BJ)": -45.5, "PBE0-D3(BJ)": -41.7, "r²SCAN-D4": -47.1, "range": "5.4 kJ/mol, 12% of their mean size", "signs": "agree"}, "entropy_at_298_K_J_mol_K": -196.5, "parting": ["Ir–N 2.08 Å, order 0.51; summed over that group's 2 donor atoms, 0.95", "Zn–C 1.98 Å, order 0.98"], "forming": ["Ir–C 3.72 Å, order 0.00", "Zn–N 2.58 Å, order 0.08"], "other_bonds_between_the_two": ["Ir–Zn 2.84 Å, order 0.15"], "charge_on_the_first_reactants_atoms_e": 0.18}]}], "doubts": ["Some of these results are doubtful; see the notes after them."], "notes_on_the_results": {"doubts": ["In DFT the singlet path stops at an intermediate, and the rest of the way wasn't followed, so a higher saddle may have been missed."]}, "run_times": ["search over shapes, conformers and spins, with the learned potential OrbMol-v2, 4 runs (12 to 23 atoms): 30 to 118 s each on 4 vCPUs (AMD EPYC, Intel Xeon).", "ωB97X-D3(BJ) relaxations and vibrations, and single points in four functionals, in PySCF (20 atoms): 1,633 s on 16 vCPUs (AMD EPYC).", "ωB97X-D3(BJ) relaxations and vibrations, and single points in four functionals, in PySCF, 3 runs (12 to 23 atoms): 303 to 1,247 s each on 8 vCPUs (AMD EPYC).", "search for a reaction's path, with the learned potential OrbMol-v2, 3 runs (35 atoms): 1,801 to 4,367 s each on 16 vCPUs (AMD EPYC, Intel Xeon).", "ωB97X-D3(BJ) saddle search and vibrations, and single points in four functionals, in PySCF (35 atoms): 19,430 s on 32 vCPUs (AMD EPYC).", "ωB97X-D3(BJ) relaxation of a complex, its vibrations, and single points in four functionals, in PySCF, 2 runs (35 atoms): 5,507 to 9,506 s each on 32 vCPUs (AMD EPYC)."]}